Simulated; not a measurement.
{"formula": "Ba2MgPoO6", "space_group": "Fm-3m", "property": "orbital make-up of the electronic states", "method": {"name": "r²SCAN, with Löwdin's projections of the states", "program": "our DFT code", "known_error": "In our tests on 61 crystals, our DFT code and VASP agreed within 0.05 eV on a centre and 1 point on a share nine times in ten, but another choice of orbitals often changes a share by 10 to 60% of itself, and typically moves a centre by 0.1 eV, or by 0.3 for an early metal's d and 0.7 for a metal's p."}, "notes": ["Our DFT code projects the states on free atoms' orbitals, made orthogonal by Löwdin's method, and our own script averages over energy, so counts and shares are approximate.", "A shell's centre is the mean energy of the middle 80% of its filled states, over all its element's atoms, and its marks are the means around their 10% and 90% points. Its count includes its share of the bonds, so a formally empty shell has one too.", "What a shell has below the lowest energy that is counted, as in the 2s bands of N, O and F, is left out, so its count can be short.", "Energies are from the valence-band top, and states are counted down to −12 eV, or −17 for Ba 5p. A shell may have gaps between its marks, so its centre is a mean and needn't be a level. Weight in a distant band can pull a mark far out, and the centre too.", "The shares of the highest filled and the lowest empty state are means over any states that are degenerate with them. Those within 0.3 eV can differ, since a flatter band nearby can outweigh that state.", "The empty d shell of Ba is projected on for the shares, and not for the counts.", "The d shell of Ba is wide enough to take in part of the neighbours' states, so its weight in the filled states can be too high.", "These states are calculated without spin–orbit coupling, which would split Ba 5p and Po 6p.", "The remaining notes are on the crystal's structure and ground state.", "Nearly all the compounds of Po from which the hull is built are copies of like elements' compounds, so a missing competing phase is likelier than usual."], "caution": "Some of these results are doubtful; see the notes after them.", "structure": {"cell": {"a": 8.296}, "sites": [["Ba", "8c", 0.25, 0.25, 0.25], ["Mg", "4a", 0, 0, 0], ["Po", "4b", 0.5, 0.5, 0.5], ["O", "24e", 0.2539, 0, 0]], "relaxed_in": "r²SCAN", "starting_structure": "a guess, made by putting other elements into another crystal's structure, with its cell estimated from like compounds, by learned potentials and a fit to DFT's volumes"}, "values": {"filled_shells": {"Ba 5p": {"electrons_per_atom": 5.9, "centre_eV": -10.27, "lower_mark_eV": -10.5, "upper_mark_eV": -9.3}, "Po 6p": {"electrons_per_atom": 1.3, "centre_eV": -4.56, "lower_mark_eV": -5.2, "upper_mark_eV": -3.4}, "O 2p": {"electrons_per_atom": 5.2, "centre_eV": -1.66, "lower_mark_eV": -4.7, "upper_mark_eV": -0.4}}, "shares_within_0.3_eV_of_the_valence_band_top_percent": {"O 2p": 97, "Ba 5d": 2, "the rest": 1}, "shares_within_0.3_eV_of_the_conduction_band_bottom_percent": {"O 2p": 51, "the rest": 49}, "shares_of_the_highest_filled_state_percent": {"O 2p": 99, "the rest": 1}, "shares_of_the_lowest_empty_state_percent": {"O 2p": 46, "the rest": 54}}, "ground_state": {"method": "r²SCAN", "program": "our DFT code", "energy_above_hull_meV_per_atom": 0, "magnetic_order": "none"}, "notes_on_the_results": {"notes": ["The highest energy at which Ba 5p holds most of the states is −9.85 eV, with no empty range between that and the next filled states.", "The rest of the states lies in shells that aren't named, such as most elements' outer s, or in no orbital, as between the atoms. At the conduction-band bottom it is so large that the named shells are a poor description. Most metals' empty p shells aren't projected on, so their neighbours' counts and shares take in part of that weight.", "The remaining notes are on the crystal's structure and ground state.", "Spin–orbit coupling narrows the gap in r²SCAN little, if at all. In our tests on such compounds of Pb, Bi or Po, that gap was typically 20 to 30% narrower than HSE06's, which may itself be too wide."]}, "run_times": {"this_property": ["Our DFT code, r²SCAN single point with density of states, 2 runs (10 atoms, 6×6×6 k-mesh, 12×12×12 k-mesh for the density of states): 7 to 8 s each on 16 vCPUs (Intel Xeon).", "Of these, the runs added for the analysis of the shells (methods run: r²SCAN) used 2.1 vCPU-minutes.", "Of these, the runs added for the analysis of the band edges (methods run: r²SCAN) used 1.9 vCPU-minutes.", "A calculation may also rest on runs that weren't added for it."]}}